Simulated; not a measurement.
{"reaction": "MoCp2 + Si(NH2)(OSiH3)3 → MoH(NHSi(OSiH3)3)Cp2", "site": "Si(NH2)(OSiH3)3 stands for an amino group on oxide. The surface is silicon oxynitride.", "fragment": "MoCp2 is a fragment of the precursor MoH2Cp2, and the cost of making it is left out.", "what": "Oxidative addition. It breaks H–N, and makes Mo–H and Mo–N.", "abbreviations": {"Cp": "cyclopentadienyl, C5H5"}, "about": "In area-selective deposition, unwanted growth often starts at a few sites or flaws of the surface that should stay bare. This is one first reaction at such a site, of a precursor, a fragment of one, an inhibitor, a co-reactant or a by-product. The second reactant is a small molecule that stands for one site of a surface, and its other groups only cap the bonds that would go on into the solid. It's free in the gas, so it lacks the solid's stiffness, crowding and neighbouring sites, and a cap that bends round and binds can set a value or a trend. Each molecule is taken as a monomer, though some dimerise, as many of Al's do. The entropies and rates are those of two free molecules, so they don't give a chance of sticking to a surface. The reaction was listed by rule, so the same pair may react faster in another way, and its molecules may never have been made. A complex may be held by a cap, and needn't be the lowest. Formulas show which atoms were joined at the start, and no multiple bonds.", "method": {"program": "PySCF 2.15.1, in Gaussian basis sets with density fitting. Elements beyond Kr have scalar-relativistic core potentials, and lighter ones no relativity.", "search": "The learned potential OrbMol-v2 searched each molecule's shapes, conformers and spins. It sought the path from random guesses with the bonds half made, and by drawing the free molecules together, and followed each saddle down on both sides. Isomers of one complex are taken to interconvert freely.", "structures": "The lowest few forms of each molecule and the lowest path's saddles were relaxed in ωB97X-D3(BJ), in def2-TZVP with def2-SVP on C and H. So were that path's intermediates, and the reactants' complex and the deepest one where the potential binds them by over 34 kJ/mol, in one whole spin. That functional also gave the harmonic vibrations (by finite differences), the dipoles, the Mayer bond orders and the Hirshfeld charges, whose free atoms are spherical, spin-restricted Hartree–Fock ones.", "energies": "Single points on those structures in def2-TZVPD, with no counterpoise correction. ωB97M-V is the main method, and each molecule has the spin that is lowest in it. Open shells are unrestricted, and so is a singlet saddle, pair's complex or molecule with a partly filled d shell, where ωB97X-D3(BJ) finds that lower. Those states were tested for stability only in that functional, from which the others start. The d⁰ molecules of Cr, Ru and Os were tested too, unless a doubt says otherwise, but are taken as open shells only where all four functionals prefer that by 8 kJ/mol or more, since exact exchange favours it. Other singlet molecules are restricted and untested. r²SCAN has no exact exchange, and usually puts barriers too low. Spin–orbit coupling is left out, but for the levels of free O, OH and halogen atoms, which are from separate first-order PBE0 runs in our DFT code.", "thermal_terms": "Ideal gases at 1 bar, of rigid rotors with unscaled harmonic vibrations, each in one conformer. The entropy of modes under about 100 cm⁻¹ is damped by Grimme's formula. All the methods share these terms.", "rates": "Transition-state theory from the free reactants over each saddle, with Eckart's tunnelling. That is in series with their meeting, as hard spheres 5 Å across, and with the products' parting, by detailed balance with such a meeting (or for a single product, with its falling apart at kT/h). They're forward rates, in the limit of high pressure, with any complex in a steady state. An error of 10 kJ/mol changes one eightfold at 300 °C. The shared entropies' error can be tenfold too, and isn't in the spread."}, "known_errors": ["Against measurements on small molecules, ωB97M-V missed three of our five marks. Its reaction enthalpies are off by 7 kJ/mol on average (8%) in 27 cases with no transition metal, which passed, and by 20 (24%) in 14 with one, which missed. Its 16 rates of abstraction are off threefold on average, which passed. Its 12 other rates are off twentyfold, and their changes between like cases by 106%, which missed. The worst are its only two of transition metals: Ti(NMe2)4 with NH3 is ten million times too slow, for no known reason, and Fe(CO)4 with H2, which changes spin, 20,000 times too fast. Its 20 activation energies are off by 7 kJ/mol (42%), which missed. In that order CCSD(T), which lacks that Ti case, is off by 6%, 16%, elevenfold, eightfold and 21%. Four more cases have no calculated rate. Nearly all the rates are of silanes and germanes, and none is of Mo, W, Ru, Rh or Ir, nor of an exchange between centres, a silylation, an addition to an oxo or a transfer of O.", "In 47 random cases with a rate, most of them small, a separate search from other random starts gave one over ten times higher in 1 (2%), by 300,000 times, and over ten times lower in 2.", "DFT refines only the potential's lowest saddle for a stage, unless that fails. ", "No site's model was checked against a measurement on a surface. So a small difference between two sites may be chance."], "molecules": {"MoCp2": {"spin": "triplet", "other_spins_over_it_kJ_mol": {"singlet, as one determinant that mixes spins (⟨S²⟩ is 0.99 in ωB97M-V), so the pure spin's gap can be twice this": {"ωB97M-V": 22.6, "PW6B95-D3(BJ)": 20.4, "PBE0-D3(BJ)": 22.7, "r²SCAN-D4": 25.3}}, "charges_e": ["Mo +0.36"], "dipole_D": 0.05, "symmetry_number": 10}, "Si(NH2)(OSiH3)3": {"spin": "singlet", "reacting_bonds": ["H–N 1.01 Å, order 0.93"], "dipole_D": 1.16, "symmetry_number": 1}, "MoH(NHSi(OSiH3)3)Cp2": {"spin": "singlet", "reacting_bonds": ["Mo–H 1.66 Å, order 0.81", "Mo–N 2.10 Å, order 0.75"], "charges_e": ["Mo +0.49"], "dipole_D": 4.83, "symmetry_number": 1}}, "the_parted_bond_in_the_product": "H–N 2.41 Å, order 0.00", "reaction_enthalpy_at_298_K_kJ_mol": {"ωB97M-V": -84.8, "PW6B95-D3(BJ)": -100.0, "PBE0-D3(BJ)": -89.5, "r²SCAN-D4": -101.0, "range": "16.2 kJ/mol, 17% of their mean size", "signs": "agree"}, "of_which_zero_point_kJ_mol": 9.8, "reaction_entropy_at_298_K_J_mol_K": -237.7, "ωB97M-V_reaction_free_energy_at_1_bar_kJ_mol": {"100 °C": 3.6, "200 °C": 27.1, "300 °C": 50.3, "400 °C": 73.3}, "paths": [{"whole_spin": "singlet", "tries": 224, "path": "The lowest found. A lower one may exist.", "stages": [{"saddle_between": "the reactants' complex and the product, by descents on the potential, whose saddle is like this one", "imaginary_mode_cm-1": "1322i", "enthalpy_over_the_free_reactants_at_298_K_kJ_mol": {"ωB97M-V": 40.7, "PW6B95-D3(BJ)": 19.4, "PBE0-D3(BJ)": 28.2, "r²SCAN-D4": 20.5, "range": "21.3 kJ/mol, 78% of their mean size", "signs": "agree"}, "of_which_zero_point_kJ_mol": 3.6, "entropy_at_298_K_J_mol_K": -238.6, "parting": ["H–N 1.35 Å, order 0.35"], "forming": ["Mo–H 1.75 Å, order 0.52", "Mo–N 2.24 Å, order 0.37"], "charge_on_the_first_reactants_atoms_e": 0.22, "structure_Å": "Mo 0.00 0.00 0.00; C -0.24 0.32 -2.20; H -0.87 -0.31 -2.83; C -0.66 1.51 -1.52; H -1.66 1.95 -1.53; C 0.49 2.06 -0.88; H 0.51 2.98 -0.30; C 1.60 1.21 -1.19; H 2.61 1.34 -0.81; C 1.18 0.14 -2.00; H 1.80 -0.64 -2.43; C -2.13 -0.53 0.36; H -2.96 0.10 0.05; C -1.50 -0.52 1.64; H -1.77 0.11 2.49; C -0.51 -1.55 1.63; H 0.14 -1.78 2.46; C -0.50 -2.21 0.37; H 0.10 -3.07 0.10; C -1.52 -1.58 -0.41; H -1.81 -1.87 -1.42; N 1.53 0.49 1.57; H 1.99 1.38 1.47; H 0.26 0.94 1.45; Si 2.53 -0.66 2.30; O 3.99 0.05 2.50; Si 5.42 -0.38 3.16; H 5.92 -1.63 2.54; H 6.39 0.72 2.92; H 5.28 -0.59 4.63; O 2.00 -1.18 3.76; Si 2.25 -2.60 4.54; H 1.30 -3.63 4.06; H 3.64 -3.08 4.32; H 2.03 -2.37 5.99; O 2.72 -2.03 1.43; Si 3.33 -2.30 -0.07; H 4.52 -3.17 0.06; H 3.74 -1.02 -0.71; H 2.33 -2.99 -0.93"}]}, {"whole_spin": "triplet", "tries": 224, "path": "The lowest found. A lower one may exist.", "stages": [{"saddle_between": "the reactants' complex and the product, by descents on the potential, whose saddle is like this one", "imaginary_mode_cm-1": "1277i", "enthalpy_over_the_free_reactants_at_298_K_kJ_mol": {"ωB97M-V": 132.9, "PW6B95-D3(BJ)": 121.7, "PBE0-D3(BJ)": 122.6, "r²SCAN-D4": 107.0, "range": "25.9 kJ/mol, 21% of their mean size", "signs": "agree"}, "of_which_zero_point_kJ_mol": -3.9, "entropy_at_298_K_J_mol_K": -200.7, "parting": ["H–N 1.39 Å, order 0.30"], "forming": ["Mo–H 1.72 Å, order 0.59", "Mo–N 2.17 Å, order 0.38"], "charge_on_the_first_reactants_atoms_e": 0.18, "spin_on_them": 1.87, "structure_Å": "Mo 0.00 0.00 0.00; C -0.05 2.26 -0.49; H -0.91 2.75 -0.95; C 0.23 2.18 0.91; H -0.43 2.54 1.71; C 1.48 1.55 1.09; H 1.96 1.34 2.05; C 1.98 1.18 -0.20; H 2.93 0.70 -0.41; C 1.05 1.66 -1.17; H 1.18 1.59 -2.25; C -0.79 -2.03 0.74; H -1.09 -2.71 -0.05; C -1.62 -1.07 1.39; H -2.69 -0.92 1.23; C -0.85 -0.52 2.48; H -1.20 0.24 3.18; C 0.43 -1.08 2.45; H 1.26 -0.82 3.11; C 0.50 -1.97 1.32; H 1.35 -2.60 1.05; N -0.97 -0.69 -1.81; H -1.57 -1.50 -1.73; H -1.45 0.23 -0.90; Si -0.75 -0.16 -3.40; O 0.80 -0.29 -3.92; Si 2.02 -1.32 -3.51; H 2.78 -1.64 -4.75; H 2.93 -0.68 -2.54; H 1.47 -2.57 -2.93; O -1.67 -1.07 -4.40; Si -1.32 -1.85 -5.80; H -2.51 -2.64 -6.19; H -0.99 -0.88 -6.88; H -0.16 -2.76 -5.61; O -1.14 1.42 -3.57; Si -0.70 2.59 -4.63; H -0.74 2.08 -6.02; H 0.68 3.06 -4.32; H -1.64 3.72 -4.48"}], "lowest_complexes_found": [{"what": "the reactants' complex", "enthalpy_over_the_free_reactants_at_298_K_kJ_mol": {"ωB97M-V": -31.2, "PW6B95-D3(BJ)": -34.5, "PBE0-D3(BJ)": -33.6, "r²SCAN-D4": -30.5, "range": "4.0 kJ/mol, 12% of their mean size", "signs": "agree"}, "entropy_at_298_K_J_mol_K": -179.0, "parting": ["H–N 1.01 Å, order 0.90"], "forming": ["Mo–H 2.91 Å, order 0.05", "Mo–N 3.88 Å, order 0.00"], "charge_on_the_first_reactants_atoms_e": 0.06, "spin_on_them": 1.97}]}], "rates": {"whole_spin": "singlet", "°C": [100, 200, 300, 400], "log10_rate_constant_cm3_per_molecule_and_s": {"ωB97M-V": [-24.0, -22.8, -21.9, -21.2], "PW6B95-D3(BJ)": [-21.1, -20.4, -20.0, -19.6], "PBE0-D3(BJ)": [-22.3, -21.4, -20.8, -20.3], "r²SCAN-D4": [-21.2, -20.6, -20.1, -19.7], "range": [2.9, 2.4, 1.9, 1.6]}, "ωB97M-V_log10_chance_per_collision": [-14.3, -13.2, -12.3, -11.7], "ωB97M-V_limited_at_300_°C_by": "a saddle", "ωB97M-V_tunnelling_factor_at_the_highest_saddle": [3.5, 2.1, 1.6, 1.4]}, "doubts": ["Some of these results are doubtful; see the notes after them."], "notes_on_the_results": {"doubts": ["The rate is the singlet path's, which the reactants in their lowest spins can reach only by a change of spin. That crossing wasn't calculated, and can make it far slower.", "The triplet path, which the reactants enter with no crossing, gives a log10 rate constant of -28.6 at 300 °C in ωB97M-V, which is what would remain if they never crossed on the way in."]}, "run_times": ["search over shapes, conformers and spins, with the learned potential OrbMol-v2, 2 runs (19 to 21 atoms): 65 to 271 s each on 4 vCPUs (AMD EPYC, Intel Xeon).", "ωB97X-D3(BJ) relaxations and vibrations, and single points in four functionals, in PySCF (21 atoms): 5,452 s on 8 vCPUs (AMD EPYC).", "ωB97X-D3(BJ) relaxations and vibrations, and single points in four functionals, in PySCF (19 atoms): 1,183 s on 16 vCPUs (AMD EPYC).", "search over shapes, conformers and spins, with the learned potential OrbMol-v2 (40 atoms): 623 s on 16 vCPUs (AMD EPYC).", "ωB97X-D3(BJ) relaxations and vibrations, and single points in four functionals, in PySCF (40 atoms): 19,381 s on 32 vCPUs (AMD EPYC).", "search for a reaction's path, with the learned potential OrbMol-v2, 4 runs (40 atoms): 2,196 to 3,337 s each on 16 vCPUs (AMD EPYC).", "ωB97X-D3(BJ) saddle search and vibrations, and single points in four functionals, in PySCF, 2 runs (40 atoms): 11,024 to 25,830 s each on 32 vCPUs (AMD EPYC).", "ωB97X-D3(BJ) relaxation of a complex, its vibrations, and single points in four functionals, in PySCF (40 atoms): 33,553 s on 32 vCPUs (AMD EPYC)."]}